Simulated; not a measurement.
{"formula": "Hf3NiBe2Al3", "space_group": "P-62m", "property": "plasma frequency and Fermi velocity", "method": {"name": "r²SCAN", "program": "The DFT code and BoltzTraP2 26.3.1", "known_error": "In our tests on 28 metals, its plasma frequencies missed the measured ones by 13% in the median and were mostly too high, most of all in the magnets Fe and FeSn, at 1.7 and 2.6 times the measured."}, "notes": ["BoltzTraP2 interpolated the bands from 351 irreducible k-points. The sums over the Fermi surface are at 300 K, without spin–orbit coupling. The plasma frequency is Drude's, unscreened. All electrons are taken to have one mean free path λ, which isn't calculated. Correlations that make electrons heavier are left out."], "values": {"plasma_frequency_eV": 3.11, "rms_fermi_velocity_1e5_m_per_s": 4.22, "resistivity_times_mean_free_path_1e-16_ohm_m2": 22.5, "lowest_plasma_frequency_eV": 3.01, "highest_plasma_frequency_eV": 3.15, "resistivity_times_mean_free_path_along_best_axis_1e-16_ohm_m2": 21.9, "resistivity_times_mean_free_path_along_worst_axis_1e-16_ohm_m2": 22.9}, "structure": {"cell": {"a": 6.343, "c": 3.898}, "sites": [["Hf", "3f", 0.4164, 0, 0], ["Ni", "1a", 0, 0, 0], ["Be", "2d", "1/3", "2/3", 0.5], ["Al", "3g", 0.7524, 0, 0.5]], "relaxed_in": "r²SCAN", "starting_structure": "a guess, made by putting other elements into another crystal's structure, and relaxing or resizing it with learned potentials"}, "ground_state": {"method": "r²SCAN", "program": "dft", "energy_above_hull_meV_per_atom": 0, "magnetic_order": "none"}, "notes_on_the_results": {"notes": ["The plasma frequency is 3.15 eV in the ab plane and 3.01 along c, with a root mean square of 3.11. On their own k-mesh, these sums have 0.31 states per eV and atom at the Fermi level.", "The resistivity times λ is 22.9 × 10⁻¹⁶ Ω m² in the ab plane and 21.9 along c, with a harmonic mean of 22.5."]}, "run_times": {"this_property": ["r²SCAN single point with band energies, 2 runs (9 atoms, 360 k-points): 22 s (bands at 70 k-points) and 34 s (bands at 144 k-points) on 4 vCPUs (Intel Xeon).", "r²SCAN single point with band energies, 3 runs (9 atoms, 360 k-points): from 19 s (bands at 320 k-points) to 26 s (bands at 351 k-points) on 16 vCPUs (Intel Xeon), summing to 66 s.", "BoltzTraP2, band interpolation and Boltzmann transport, 3 runs (9 atoms, 6 bands): from 3 s (70 irreducible k-points) to 5 s (351 irreducible k-points) on 4 vCPUs (Intel Xeon), summing to 12 s.", "Together these used 22 vCPU-minutes."]}}